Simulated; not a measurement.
{"formula": "SrSb2B4O12", "space_group": "C2/c", "property": "Bader charges", "method": {"name": "r²SCAN, with Bader's analysis of the density", "program": "our DFT code", "known_error": "In our tests on over 100 crystals, our DFT code's and VASP's mean charges of an element differed by 0.01 e in the median, and by about 0.3 e at most, in perchlorates, where our DFT code's match a calculation with all the electrons."}, "notes": ["Sites are numbered by element in the order of the structure's list, and are given only where an element's atoms differ by 0.05 e or more.", "A Bader charge is not an oxidation state: in a salt it's usually smaller, and in an alloy it also counts how the atoms share the space.", "Our own script averages the atoms' charges, and gives any maximum of the density on a bond between two like atoms of a non-metal or metalloid to those atoms.", "The values leave out spin–orbit coupling.", "The remaining notes are on the crystal's structure and ground state.", "The gap in r²SCAN is typically 20 to 30% too narrow, by our tests."], "values": {"mean_charges_e": {"Sr": 1.76, "Sb": 3.17, "B": 2.43, "O": -1.48}, "charges_of_unlike_sites_e": {"O1": -1.48, "O2": -1.65, "O3": -1.48, "O4": -1.49, "O5": -1.31, "O6": -1.48}, "mean_basin_volumes_Å3": {"Sr": 19.0, "Sb": 8.7, "B": 1.5, "O": 14.8}}, "structure": {"cell": {"a": 6.787, "b": 11.693, "c": 11.272, "beta": 100.93}, "sites": [["Sr", "4e", 0, 0.5351, 0.25], ["Sb", "4c", 0.25, 0.25, 0], ["Sb", "4e", 0, 0.1944, 0.25], ["B", "8f", 0.1222, 0.0248, 0.8916], ["B", "8f", 0.1527, 0.1672, 0.6164], ["O", "8f", 0.0361, 0.2581, 0.576], ["O", "8f", 0.0773, 0.0569, 0.6206], ["O", "8f", 0.1468, 0.325, 0.3387], ["O", "8f", 0.1712, 0.0786, 0.3499], ["O", "8f", 0.2063, 0.1815, 0.1514], ["O", "8f", 0.2201, 0.4063, 0.0626]], "relaxed_in": "r²SCAN", "starting_structure": "a guess, made by putting other elements into another crystal's structure, and relaxing or resizing it with learned potentials"}, "ground_state": {"method": "r²SCAN", "program": "our DFT code", "energy_above_hull_meV_per_atom": 0, "magnetic_order": "none"}, "run_times": {"this_property": ["Our DFT code, r²SCAN single point with Bader charges (38 atoms, 108 k-points): 29 s on 16 vCPUs (AMD EPYC)."]}}